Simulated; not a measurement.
{"formula": "Sc5Bi2As", "space_group": "Pnma", "property": "magnetic ground state among collinear orders", "method": {"name": "r²SCAN", "program": "dft", "known_error": "On metals with no moment on V to Ni or in an f shell in our tests, it told rightly whether a magnet has a net moment or is an antiferromagnet in 4 of 7, gave moments to 7 of 18 that have no magnetic order, and made weak magnets' moments several times too large. Its competing phases and elements may have used any of our builds. Put on one zero, their energies agreed within 0.13 meV per atom in nine of ten, but about one magnetic run in fifty ended in another state."}, "notes": ["The moments are spins alone, and a site's is that within a sphere whose radius is about 0.4 of its atom's shortest bond.", "A label such as Sc1 counts that element's sites, in the structure's order.", "The values with spin–orbit coupling rest on a further run, with no atom moved and the spins started along c. All the others leave it out."], "caution": "Some of these results are doubtful; see the notes after them.", "values": {"magnetic_order": "ferromagnetic", "kind_of_order_is_decided_in_this_method": false, "net_moment_μB_per_formula_unit": 0.85, "magnetisation_T": 0.054, "site_moments_μB": {"Sc1": 0.14, "Sc2": 0.12, "Sc4": 0.13}, "spin_polarisation_at_fermi_level_percent": -7, "with_spin_orbit": {"net_spin_moment_μB_per_formula_unit": 0.8}, "without_it_on_the_same_k_points": {"net_spin_moment_μB_per_formula_unit": 0.76}, "list_of_orders": [{"order": "parallel spins", "energy_meV_per_magnetic_atom": 0}, {"order": "no moments", "energy_meV_per_magnetic_atom": 2.0}]}, "structure": {"cell": {"a": 11.314, "b": 8.61, "c": 7.532}, "sites": [["Sc", "4c", 0.0019, 0.25, 0.0349], ["Sc", "4c", 0.209, 0.25, 0.3445], ["Sc", "4c", 0.2923, 0.25, 0.8622], ["Sc", "8d", 0.0615, 0.0579, 0.6829], ["Bi", "8d", 0.1739, 0.5101, 0.0713], ["As", "4c", 0.4773, 0.25, 0.0872]], "relaxed_in": "r²SCAN", "starting_structure": "a guess, made by putting other elements into another crystal's structure, and relaxing or resizing it with learned potentials"}, "ground_state": {"method": "r²SCAN", "program": "dft", "energy_above_hull_meV_per_atom": 0}, "notes_on_the_results": {"notes": ["By their coarse meshes of k-points, the list's energies can be several meV off.", "The polarisation is averaged over about 0.1 eV, and is negative since it favours the minority spin.", "The magnetic order is undecided, since the lowest states are too close to rank with confidence. One of them has no moments, and the values are for another. DFT often gives a metal weak moments that the real one lacks, so this one's may not be real.", "No state is clearly lower than this one, of those found from 12 collinear starts. The list's distances and energies, per magnetic atom, are from rougher runs with fewer k-points, on the structure relaxed from parallel spins. With the two compared states relaxed and with the full k-points, the best other state lies 0.7 meV per magnetic atom higher. One rougher run, whose opposed spins are slight within the atomic spheres, ended 0.8 meV per magnetic atom above parallel spins, and isn't counted among the other states. The atoms that count as magnetic here are 4/5 of the Sc."]}}